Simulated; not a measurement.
{"formula": "GdB6O9(OH)3", "space_group": "R3c", "property": "magnetic ground state among collinear orders", "method": {"name": "r²SCAN", "program": "dft", "known_error": "On compounds whose moments are Gd's in our tests, it told rightly whether a magnet has a net moment or is an antiferromagnet in 74 of 88, and gave a net moment to 14 of the 68 antiferromagnets. Its competing phases and elements may have used any of our builds. Put on one zero, their energies agreed within 0.13 meV per atom in nine of ten, but about one magnetic run in fifty ended in another state."}, "notes": ["The moments are spins alone, and a site's is that within a sphere whose radius is about 0.4 of its atom's shortest bond.", "The gap in r²SCAN is typically 20 to 30% too narrow, by our tests."], "caution": "Some of these results are doubtful; see the notes after them.", "structure": {"cell": {"a": 8.434, "c": 20.689}, "sites": [["Gd", "6a", 0, 0, -0.0001], ["H", "18b", 0.0837, 0.5347, 0.0531], ["B", "18b", -0.0003, 0.2935, 0.5836], ["B", "18b", 0.0985, 0.4245, 0.8012], ["O", "18b", 0.0659, 0.2418, 0.9261], ["O", "18b", 0.0921, 0.2262, 0.0833], ["O", "18b", 0.0919, 0.3431, 0.1855], ["O", "18b", 0.1397, 0.3356, 0.3006]], "relaxed_in": "r²SCAN", "starting_structure": "a guess, made by putting other elements into another crystal's structure, and relaxing or resizing it with learned potentials"}, "values": {"magnetic_order": "ferromagnetic", "kind_of_order_is_decided_in_this_method": false, "net_moment_μB_per_formula_unit": 7.0, "magnetisation_T": 0.38, "site_moments_μB": {"Gd": 6.9}}, "ground_state": {"method": "r²SCAN", "program": "dft", "energy_above_hull_meV_per_atom": 0}, "notes_on_the_results": {"notes": ["The lowest orders that were compared lie within 1 meV per magnetic atom of each other, so in this method the crystal would order only below about 10 K, if at all, unless other pairs of spins couple more strongly.", "The magnetic order is undecided, since the lowest states are too close to rank with confidence. One of them has opposed spins and no net moment, and the values are for another.", "This is the lowest state found from five collinear starts. With the full k-points, and relaxed only where that promised a gain, the best other state, in which the share of Gd–Gd pairs that are opposed is all at 5.97 Å, lies within 0.1 meV per Gd of it."]}}